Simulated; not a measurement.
{"formula": "KHfSe2F", "space_group": "P2_1/m", "property": "band gap", "method": {"name": "HSE06, without phonons or spin–orbit coupling, but for the values that name the coupling", "program": "dft", "known_error": "In our tests on 150 semiconductors to which it gave 1 to 4 eV, HSE06 missed the measured gap by 0.3 eV on average, and was up to about 1 eV too narrow in ionic ones."}, "notes": ["The change that spin–orbit coupling makes to the gap is from HSE06 made self-consistent with it.", "In our tests on 16 gaps under 4 eV, HSE06 with the coupling was 0.2 eV narrower than measured on average, and it can be 1 eV narrower in an ionic crystal."], "values": {"band_gap_eV": 2.09, "gap_type": "direct", "valence_top_at": "Γ", "conduction_bottom_at": "Γ", "least_direct_gap_eV": 2.09, "band_gap_with_spin_orbit_eV": 2.01, "least_direct_gap_with_spin_orbit_eV": 2.01}, "structure": {"cell": {"a": 7.531, "b": 3.839, "c": 8.899, "beta": 107.91}, "sites": [["K", "2e", 0.1899, 0.25, 0.3023], ["Hf", "2e", 0.3234, 0.25, 0.8206], ["Se", "2e", 0.655, 0.25, 0.3732], ["Se", "2e", 0.6987, 0.25, 0.9681], ["F", "2e", 0.0479, 0.25, 0.752]], "relaxed_in": "r²SCAN+rVV10", "starting_structure": "a guess, made by putting other elements into another crystal's structure, and relaxing or resizing it with learned potentials"}, "ground_state": {"method": "r²SCAN+rVV10", "program": "dft", "energy_above_hull_meV_per_atom": 0, "band_gap_eV": 1.64, "band_gap_with_spin_orbit_eV": 1.57, "magnetic_order": "none"}, "run_times": {"this_property": ["HSE06 single point with band energies (10 atoms, 48 k-points, bands at 3 k-points): 22 s on 16 vCPUs (AMD EPYC).", "HSE06 single point (10 atoms, 18 k-points): 10 s on 16 vCPUs (AMD EPYC).", "HSE06+SOC single point (10 atoms, 18 k-points): 55 s on 16 vCPUs (AMD EPYC).", "Together these used 23 vCPU-minutes."]}}